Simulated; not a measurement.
{"material": "amorphous Ge₁₄As₁₀Se₇₆", "family": "chalcogenide glasses", "design": {"Ge": 14, "As": 10, "Sb": 0, "Si": 0, "Ga": 0, "chalcogens": {"Se": 100}}, "nominal_atomic_percent": {"Ge": 14, "As": 10, "Se": 76.0}, "method": "One small cell of this glass, which a learned potential quenched from the melt. r²SCAN-D3 in the DFT code relaxed the atoms without spin, in a cell whose volume the potential had set, and HSE06 was run on the result. A gap lies between a cell's highest filled and lowest empty levels at Γ. The gap without tail states leaves about four orbitals per hundred atoms out of each band. The formation energy is from the elements' crystals, with no correction. The quench is many orders of magnitude faster than any real melt's, and the glass has no hydrogen or pores, so a deposited film may be denser or lighter. This composition may crystallise or unmix when it is really melted. In tests r²SCAN-D3 lowered the potential's resting cells by 20 to 75 meV/atom, so the potential's structures are approximate.", "check_against_measurements": "None of these values has been checked against measurements.", "atoms_in_the_cell": {"As": 8, "Ge": 11, "Se": 60}, "shows_crystalline_order": false, "formation_energy_ev_per_atom": -0.067, "r2scan_gap_ev": 0.877, "r2scan_gap_without_tail_states_ev": 1.6, "hse06_gap_ev": 1.43, "hse06_gap_without_tail_states_ev": 2.168, "relaxation": {"converged": true, "steps": 47, "energy_change_ev": -3.783, "largest_force_left_ev_per_angstrom": 0.045}, "structure_from_the_learned_potential": {"cubic_cell_side_angstrom": 13.586, "positions_angstrom": {"As": [[7.37, 5.906, 5.756], [7.03, 3.559, 1.304], [8.974, 10.926, 1.454], [2.156, 9.129, 0.076], [6.173, 0.381, 8.477], [11.846, 8.239, 1.621], [2.347, 12.332, 2.148], [1.003, 12.103, 7.616]], "Ge": [[0.332, 4.652, 9.211], [7.83, 2.352, 11.053], [11.017, 11.262, 7.929], [13.124, 4.946, 1.576], [9.839, 5.405, 2.153], [2.056, 7.162, 10.745], [9.338, 10.837, 10.479], [4.507, 4.082, 3.153], [1.718, 2.251, 2.066], [0.598, 1.218, 10.073], [7.641, 13.307, 12.655]], "Se": [[6.478, 5.734, 10.828], [5.63, 10.344, 8.102], [9.469, 7.552, 11.986], [0.25, 3.832, 6.981], [0.317, 7.108, 2.209], [13.19, 1.307, 2.569], [0.541, 12.136, 5.237], [3.205, 0.712, 1.067], [8.785, 5.76, 7.724], [13.15, 10.223, 8.118], [10.845, 5.694, 6.648], [2.968, 1.416, 9.726], [2.622, 3.031, 4.115], [7.451, 12.511, 7.006], [9.532, 1.084, 12.146], [11.2, 5.109, 0.201], [7.232, 11.266, 11.467], [10.602, 7.251, 3.438], [5.931, 1.26, 11.983], [12.407, 10.303, 2.781], [8.27, 4.582, 11.792], [7.01, 8.871, 3.702], [3.402, 7.319, 12.684], [2.674, 12.844, 4.494], [6.585, 3.03, 3.638], [5.051, 1.266, 6.536], [9.192, 0.326, 6.233], [10.615, 9.616, 12.081], [7.356, 7.937, 10.918], [4.406, 6.363, 3.854], [10.536, 12.726, 9.74], [11.169, 11.949, 1.645], [4.785, 8.462, 9.313], [7.648, 12.954, 1.409], [4.498, 11.261, 1.941], [10.861, 12.319, 5.792], [12.561, 6.63, 9.324], [4.709, 4.058, 0.787], [3.702, 9.073, 1.945], [0.233, 13.408, 11.987], [3.024, 2.054, 7.449], [1.348, 3.947, 0.443], [12.419, 3.421, 3.457], [7.947, 2.337, 8.73], [3.676, 5.929, 6.042], [1.118, 11.412, 11.135], [13.184, 0.433, 8.064], [13.382, 7.258, 11.454], [2.605, 5.125, 9.673], [7.605, 5.88, 1.588], [9.974, 3.369, 3.376], [2.464, 8.855, 9.114], [13.022, 3.148, 10.8], [11.511, 3.485, 7.085], [5.563, 5.121, 7.156], [8.533, 10.646, 3.824], [3.061, 11.014, 12.399], [9.374, 9.625, 8.425], [7.015, 8.285, 5.988], [4.38, 12.093, 8.934]]}}, "structure_relaxed_by_dft": {"cubic_cell_side_angstrom": 13.586, "positions_angstrom": {"As": [[7.656, 5.295, 5.745], [6.911, 3.528, 1.089], [8.856, 10.58, 1.816], [1.907, 9.122, 0.114], [6.49, 12.994, 7.9], [12.142, 8.268, 1.534], [2.383, 12.473, 2.445], [1.189, 11.822, 7.813]], "Ge": [[0.428, 4.535, 9.294], [7.663, 2.269, 11.06], [10.946, 11.785, 7.553], [13.15, 4.975, 1.226], [9.836, 5.58, 2.008], [2.127, 7.141, 10.909], [9.382, 11.269, 10.113], [4.431, 4.21, 2.949], [1.654, 2.32, 1.897], [0.482, 1.015, 10.455], [7.761, 13.268, 12.75]], "Se": [[6.794, 5.883, 10.541], [5.801, 9.429, 8.413], [9.497, 7.903, 10.889], [0.621, 3.914, 7.008], [0.438, 6.898, 2.298], [13.105, 1.42, 2.562], [0.957, 11.894, 5.43], [3.214, 0.757, 1.155], [9.117, 5.386, 7.684], [12.842, 10.355, 7.677], [11.142, 5.537, 6.55], [2.755, 1.133, 11.128], [2.304, 3.548, 3.807], [7.066, 0.421, 5.76], [9.529, 1.143, 12.153], [11.157, 5.29, 0.028], [7.235, 11.612, 11.125], [10.494, 7.546, 3.128], [5.974, 1.208, 12.481], [12.537, 10.236, 2.882], [8.028, 4.43, 12.019], [6.83, 8.777, 3.982], [3.456, 7.503, 12.808], [2.658, 13.39, 4.628], [6.184, 2.699, 3.339], [4.154, 0.097, 7.875], [9.287, 1.022, 6.122], [10.493, 9.814, 11.695], [7.167, 7.864, 11.625], [4.695, 6.364, 3.959], [10.567, 13.201, 9.417], [11.077, 11.628, 1.695], [4.202, 9.995, 10.007], [7.764, 12.723, 1.47], [4.381, 11.158, 2.022], [10.768, 12.904, 5.449], [12.699, 6.518, 9.419], [4.694, 4.348, 0.584], [3.151, 9.188, 2.214], [13.126, 13.212, 12.168], [3.802, 1.99, 9.216], [1.168, 3.743, 0.049], [12.501, 3.587, 3.329], [7.401, 2.228, 8.834], [4.046, 6.006, 6.163], [0.636, 11.29, 11.373], [0.212, 0.414, 8.164], [13.455, 7.023, 11.616], [2.66, 5.031, 9.947], [7.562, 5.831, 1.744], [10.132, 3.537, 3.265], [2.212, 8.946, 9.34], [12.751, 3.002, 10.582], [11.987, 3.297, 6.768], [5.753, 4.666, 7.166], [8.236, 10.661, 4.136], [2.6, 11.196, 12.695], [9.237, 10.174, 8.02], [7.876, 7.68, 5.857], [5.592, 11.011, 6.693]]}}, "run_times": ["a learned potential's quench at 0.5 K/ps in LAMMPS, 4 melts to a run, 4 runs (400 atoms): 5,245 to 5,410 s each on 4 vCPUs (AMD EPYC).", "a learned potential's quench of 6 small cells in LAMMPS (79 atoms): 236 s on 4 vCPUs (AMD EPYC).", "r²SCAN-D3 relaxation, 6 runs (79 to 80 atoms): 160 to 653 s each on 16 vCPUs (AMD EPYC).", "r²SCAN-D3 single point, 6 runs (79 to 80 atoms): 10 to 27 s each on 16 vCPUs (AMD EPYC, Intel Xeon).", "HSE06 single point, 6 runs (79 to 80 atoms): 29 to 38 s each on 16 vCPUs (AMD EPYC, Intel Xeon)."]}